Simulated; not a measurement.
{"material": "amorphous Si₂₀Se₅₂S₂₈", "family": "chalcogenide glasses", "design": {"Ge": 0, "As": 0, "Sb": 0, "Si": 20, "Ga": 0, "chalcogens": {"Se": 65, "S": 35}}, "nominal_atomic_percent": {"Si": 20, "Se": 52.0, "S": 28.0}, "method": "One small cell of this glass, which a learned potential quenched from the melt. r²SCAN-D3 in the DFT code relaxed the atoms without spin, in a cell whose volume the potential had set, and HSE06 was run on the result. A gap lies between a cell's highest filled and lowest empty levels at Γ. The gap without tail states leaves about four orbitals per hundred atoms out of each band. The formation energy is from the elements' crystals, with no correction. The quench is many orders of magnitude faster than any real melt's, and the glass has no hydrogen or pores, so a deposited film may be denser or lighter. This composition may crystallise or unmix when it is really melted. In tests r²SCAN-D3 lowered the potential's resting cells by 20 to 75 meV/atom, so the potential's structures are approximate.", "check_against_measurements": "None of these values has been checked against measurements.", "atoms_in_the_cell": {"S": 22, "Se": 42, "Si": 16}, "shows_crystalline_order": false, "formation_energy_ev_per_atom": -0.303, "r2scan_gap_ev": 1.718, "r2scan_gap_without_tail_states_ev": 2.133, "hse06_gap_ev": 2.403, "hse06_gap_without_tail_states_ev": 2.824, "relaxation": {"converged": true, "steps": 42, "energy_change_ev": -2.94, "largest_force_left_ev_per_angstrom": 0.038}, "structure_from_the_learned_potential": {"cubic_cell_side_angstrom": 13.685, "positions_angstrom": {"S": [[6.07, 6.371, 3.817], [4.629, 2.008, 5.516], [13.225, 9.62, 0.162], [9.834, 10.057, 8.475], [10.324, 8.93, 11.892], [12.631, 11.147, 10.761], [4.388, 8.24, 8.719], [8.322, 3.349, 3.541], [4.249, 9.388, 5.269], [2.829, 11.3, 7.666], [11.005, 11.954, 0.083], [6.684, 4.613, 0.732], [3.477, 0.389, 5.037], [2.106, 6.739, 6.423], [4.786, 4.095, 8.877], [0.292, 4.716, 8.956], [6.375, 10.529, 7.53], [11.593, 2.324, 10.33], [9.225, 12.226, 10.81], [13.661, 6.94, 11.752], [0.703, 12.911, 13.477], [11.374, 3.089, 7.175]], "Se": [[4.09, 3.548, 4.019], [11.626, 13.199, 8.044], [6.322, 3.739, 10.433], [5.13, 12.817, 10.135], [3.507, 2.329, 9.204], [11.671, 1.311, 4.268], [9.785, 0.108, 3.569], [7.12, 9.206, 10.866], [11.57, 5.314, 0.414], [5.47, 0.258, 0.49], [4.945, 0.645, 8.367], [1.572, 0.633, 6.147], [13.424, 4.942, 12.732], [12.616, 6.686, 3.533], [2.5, 2.384, 0.617], [9.071, 6.92, 2.336], [0.497, 9.49, 5.254], [13.279, 11.965, 3.041], [7.772, 7.077, 7.831], [4.481, 10.682, 1.686], [3.536, 5.465, 12.541], [8.134, 13.182, 7.441], [8.553, 8.215, 5.864], [2.473, 10.441, 11.311], [2.706, 7.581, 2.868], [12.292, 4.597, 2.546], [13.223, 0.624, 2.668], [2.997, 4.657, 1.018], [13.399, 8.418, 8.691], [6.819, 5.977, 10.999], [1.497, 13.561, 10.065], [10.84, 5.816, 9.644], [8.906, 4.602, 5.294], [1.731, 3.506, 3.847], [5.902, 7.905, 0.454], [12.207, 6.287, 5.827], [8.087, 1.39, 4.546], [8.451, 1.567, 8.535], [3.854, 12.941, 1.85], [1.103, 2.928, 6.032], [4.21, 1.731, 12.85], [2.358, 9.723, 1.951]], "Si": [[12.998, 11.647, 0.817], [3.07, 11.948, 9.708], [6.477, 8.757, 8.709], [4.357, 9.865, 7.346], [10.745, 1.56, 8.519], [2.425, 8.315, 5.02], [13.024, 6.45, 9.766], [9.173, 10.111, 10.509], [11.992, 3.961, 9.024], [0.784, 11.976, 11.532], [9.713, 12.173, 8.719], [6.906, 6.424, 1.847], [5.729, 5.928, 13.02], [11.739, 10.376, 12.539], [8.132, 6.545, 4.379], [0.177, 7.668, 6.592]]}}, "structure_relaxed_by_dft": {"cubic_cell_side_angstrom": 13.685, "positions_angstrom": {"S": [[5.883, 5.937, 3.964], [4.05, 1.01, 5.289], [12.668, 9.762, 0.695], [9.66, 10.005, 8.795], [9.867, 9.222, 12.345], [12.702, 10.665, 10.977], [4.241, 8.224, 8.596], [7.052, 2.527, 5.068], [4.313, 9.459, 5.127], [2.9, 11.368, 7.64], [11.072, 12.458, 13.531], [6.723, 4.211, 0.891], [2.224, 0.288, 4.818], [2.066, 6.708, 5.678], [5.882, 3.933, 9.177], [0.422, 4.588, 8.927], [6.404, 10.357, 7.44], [11.481, 2.463, 10.331], [8.864, 12.33, 10.927], [13.657, 6.927, 11.534], [0.905, 12.581, 13.52], [11.625, 2.801, 7.11]], "Se": [[4.04, 3.184, 4.379], [11.59, 13.016, 8.406], [7.538, 3.679, 10.64], [5.107, 12.783, 10.205], [4.165, 2.726, 9.798], [11.451, 2.445, 3.276], [9.34, 1.855, 2.34], [6.7, 9.34, 10.976], [11.685, 5.109, 0.363], [5.54, 0.709, 1.626], [4.614, 0.764, 8.59], [0.746, 1.147, 6.197], [13.221, 4.876, 12.364], [12.472, 7.464, 3.245], [2.481, 2.569, 13.626], [9.124, 6.01, 3.031], [0.646, 9.767, 5.198], [13.056, 12.721, 2.984], [7.757, 7.029, 8.312], [4.746, 10.827, 1.223], [4.188, 5.544, 12.189], [8.065, 13.114, 7.469], [8.429, 7.662, 6.131], [2.552, 10.221, 11.222], [2.749, 7.901, 2.454], [13.346, 5.746, 2.015], [12.977, 1.256, 2.049], [3.113, 4.764, 0.452], [0.198, 8.321, 8.426], [7.821, 5.859, 11.483], [1.356, 13.323, 10.073], [11.009, 5.902, 9.106], [8.138, 4.067, 6.256], [1.958, 3.1, 3.416], [6.507, 7.591, 0.731], [12.037, 6.739, 5.484], [8.411, 0.992, 4.292], [8.519, 1.444, 8.6], [4.625, 12.596, 2.809], [0.44, 3.366, 5.168], [4.372, 1.207, 13.353], [2.596, 9.962, 1.314]], "Si": [[12.845, 11.897, 0.896], [3.08, 11.868, 9.738], [6.311, 8.733, 8.795], [4.335, 9.866, 7.223], [10.817, 1.447, 8.571], [2.469, 8.525, 4.623], [13.189, 6.45, 9.505], [8.813, 10.205, 10.759], [12.083, 3.916, 8.878], [0.822, 11.683, 11.571], [9.539, 12.137, 8.901], [7.025, 5.906, 2.159], [6.261, 5.719, 13.137], [11.511, 10.526, 12.737], [7.814, 5.861, 4.892], [0.268, 7.746, 6.214]]}}, "run_times": ["a learned potential's quench at 0.5 K/ps in LAMMPS, 4 melts to a run, 4 runs (400 atoms): 5,448 to 5,831 s each on 4 vCPUs (AMD EPYC).", "a learned potential's quench of 6 small cells in LAMMPS (79 atoms): 218 s on 4 vCPUs (AMD EPYC).", "r²SCAN-D3 relaxation, 6 runs (79 to 81 atoms): 152 to 1,314 s each on 16 vCPUs (AMD EPYC, Intel Xeon).", "r²SCAN-D3 single point, 6 runs (79 to 81 atoms): 7 to 18 s each on 16 vCPUs (AMD EPYC, Intel Xeon).", "HSE06 single point, 6 runs (79 to 81 atoms): 20 to 51 s each on 16 vCPUs (AMD EPYC, Intel Xeon)."]}